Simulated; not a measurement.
{"series": "Adsorption of pyridine on wurtzite ZnO(10-10)", "what_changes": "how the surface is ended", "about": "These values are gathered from the members' own records, and the series may have further members that aren't given here. A pair of members is compared in the methods that have both. The methods disagree on it if two put it in opposite orders, each by more than any stated margin, and it's otherwise too close to tell if one is within that margin. Signs are counted likewise. A percentage is null where the mean size is within the margin. Agreement between methods doesn't show that they're right.", "quantities": [{"quantity": "adsorption energy, in eV", "methods_and_checks": ["Plane-wave PAW DFT, with one adsorbate in a periodic slab's cell. A learned potential proposed the poses, r²SCAN+rVV10 relaxed the best, and the other functionals took its lowest structure, which they relaxed again on metals and left as it was elsewhere, so another form may be lower in them. Each value is for the lowest structure found in which the adsorbate stays whole, counted from the clean slab and the free adsorbate, and is negative for binding. A member that reacted in every start, or in effect in its lowest structure, is missing. Reactions weren't searched for and no barrier was calculated, so a member with no remark on a lower product may be only metastable too. Members can also differ in their cell, as each one's coverage shows, and unlike surfaces in their slab's thickness and in how fully they're ended."], "members": [{"member": "bare wurtzite ZnO(10-10)", "note": "0.7 per nm²; N bonded to the surface's Zn at 2.04 Å", "r²SCAN+rVV10": -1.52, "rev-vdW-DF2": -1.38, "RPBE-D3": -1.38, "HSE06-D3": -1.52, "ωB97M-V": -1.5}, {"member": "fluorinated wurtzite ZnO(10-10), with 11.9 F per nm²", "note": "0.7 per nm²; N bonded to the surface's Zn at 2.00 Å, with 1 Zn–O bond of the slab opened; counted from a metastable form of the clean slab; its class is unchecked against measurements", "r²SCAN+rVV10": -1.53, "rev-vdW-DF2": -1.46, "RPBE-D3": -1.39, "HSE06-D3": -1.54, "ωB97M-V": -1.53}, {"member": "hydroxylated wurtzite ZnO(10-10), with 3.0 terminal OH, 3.0 bridging OH and 3.0 H₂O per nm²", "note": "0.7 per nm²; hydrogen-bonded; its class is unchecked against measurements", "r²SCAN+rVV10": -0.64, "rev-vdW-DF2": -0.57, "RPBE-D3": -0.6, "HSE06-D3": -0.65, "ωB97M-V": -0.61}], "agreement": {"margin": 0.05, "all methods": {"on_each_member's_sign": {"agree": 3, "disagree": 0}, "on_each_pair's_order": {"agree": 2, "disagree": 0, "too_close_to_tell": 1}}, "rev-vdW-DF2 against r²SCAN+rVV10": {"on_each_member's_sign": {"agree": 3, "disagree": 0}, "on_each_pair's_order": {"agree": 2, "disagree": 0, "too_close_to_tell": 1}, "mean_difference": 0.0933, "mean_absolute_difference_as_percent_of_the_mean_size": 7.6, "mean_absolute_difference_in_changes_between_members_as_percent_of_their_mean_size": 7.9}, "RPBE-D3 against r²SCAN+rVV10": {"on_each_member's_sign": {"agree": 3, "disagree": 0}, "on_each_pair's_order": {"agree": 2, "disagree": 0, "too_close_to_tell": 1}, "mean_difference": 0.107, "mean_absolute_difference_as_percent_of_the_mean_size": 8.7, "mean_absolute_difference_in_changes_between_members_as_percent_of_their_mean_size": 11.2}, "HSE06-D3 against r²SCAN+rVV10": {"on_each_member's_sign": {"agree": 3, "disagree": 0}, "on_each_pair's_order": {"agree": 2, "disagree": 0, "too_close_to_tell": 1}, "mean_difference": -0.00667, "mean_absolute_difference_as_percent_of_the_mean_size": 0.5, "mean_absolute_difference_in_changes_between_members_as_percent_of_their_mean_size": 1.1}, "ωB97M-V against r²SCAN+rVV10": {"on_each_member's_sign": {"agree": 3, "disagree": 0}, "on_each_pair's_order": {"agree": 2, "disagree": 0, "too_close_to_tell": 1}, "mean_difference": 0.0167, "mean_absolute_difference_as_percent_of_the_mean_size": 1.4, "mean_absolute_difference_in_changes_between_members_as_percent_of_their_mean_size": 3.4}}}]}